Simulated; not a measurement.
{"series": "Clusters of 4 atoms on bare IrO₂(110)", "what_changes": "the metal", "about": "These values are gathered from the members' own records, and the series may have further members that aren't given here. A pair of members is compared in the methods that have both. The methods disagree on it if two put it in opposite orders, each by more than any stated margin, and it's otherwise too close to tell if one is within that margin. Signs are counted likewise. A percentage is null where the mean size is within the margin. Agreement between methods doesn't show that they're right.", "quantities": [{"quantity": "heaped less flat, for the whole cluster (positive if flat is lower), in eV", "methods_and_checks": ["Slab DFT in our DFT code, on the lowest flat and heaped clusters that a search with learned potentials and DFT found. Each semilocal method relaxed those, and any hybrid's or VASP's values are single points. A positive binding is a gain. One that breaks or much stretches a bond of the slab counts as reacted, and is used only where no other was found, or where most clusters react. A cluster is heaped if an atom sits on top of others, or stands over 1.2 Å above one and clearly further from the slab, so an upright one counts. Any other is called flat, and can be tilted, puckered or even three-dimensional. Either may be a saddle. This method missed our own marks against measurements. In r²SCAN+rVV10, dimers' binding on metals had a median error of 47% (0.09 eV; always guessing the measured median gives 34%), too strong in 6 of 14, with the right sign in 10 of 11 changes over 0.1 eV. Lone atoms' binding, nearly all on metals, had a median error of 26% (0.53 eV; always guessing the measured median gives 15%), too strong in 21 of 26, with the right sign in 48 of 62 changes over 0.1 eV. Whether the flat cluster of six is the lower gave the observed wetting in 50 of 59 pairs, and wrongly said 'wets' in 9 and 'does not wet' in 0, while guessing that metals alone are wetted gets 50. No nitride, silica or passivated face was among these. The search can miss a form's lowest cluster, and the slab, its mesh or a sheet's cell can be too small. A search of twice the effort from another seed, on 25 random pairs whose surface mostly stays intact, ended over 0.1 eV lower for 8 of 129 structures and as much higher for 1 (by at most 1.2 eV, or 11% of that one's binding against free atoms). It found 6 forms that the first hadn't, and missed 3. With a denser mesh (and a metal one layer thicker) or a wider sheet, the binding per atom of 12 clusters of four against free atoms moved by at most 0.09 eV (2%). Heaped less flat moved by at most 0.11 eV (10% of its mean size), but for one case whose new search missed the lowest heap, by 2.0 eV."], "members": [{"member": "Co", "note": "Its own record lists doubts.", "r²SCAN+rVV10": 1.16, "RPBE": 0.65}, {"member": "Cu", "note": "Its own record lists doubts.", "r²SCAN+rVV10": 1.33, "RPBE": 0.84, "PBEsol": 1.11}, {"member": "Ir", "note": "Its own record lists doubts.", "r²SCAN+rVV10": 0.79, "RPBE": 0.25, "PBEsol": 0.71}, {"member": "Mo", "note": "A reacted structure lies 0.8 eV lower in r²SCAN+rVV10. Its own record lists doubts.", "r²SCAN+rVV10": 0.7, "RPBE": 0.4, "PBEsol": 0.51}, {"member": "Rh", "note": "Its own record lists doubts.", "r²SCAN+rVV10": 0.93, "RPBE": 0.45, "PBEsol": 0.82}, {"member": "Ru", "note": "Its own record lists doubts.", "r²SCAN+rVV10": 1.44, "RPBE": 1.13, "PBEsol": 1.47}, {"member": "W", "note": "A reacted structure lies 5.9 eV lower in r²SCAN+rVV10. Its own record lists doubts.", "r²SCAN+rVV10": 0.0, "RPBE": -0.36, "PBEsol": -0.1}], "agreement": {"margin": 0.05, "RPBE against r²SCAN+rVV10": {"on_each_member's_sign": {"agree": 6, "disagree": 0, "too_close_to_tell": 1}, "on_each_pair's_order": {"agree": 19, "disagree": 1, "too_close_to_tell": 1}, "mean_difference": -0.427, "mean_absolute_difference_as_percent_of_the_mean_size": 47.1, "mean_absolute_difference_in_changes_between_members_as_percent_of_their_mean_size": 21.0}, "PBEsol against r²SCAN+rVV10": {"on_each_member's_sign": {"agree": 5, "disagree": 0, "too_close_to_tell": 1}, "on_each_pair's_order": {"agree": 15, "disagree": 0}, "mean_difference": -0.112, "mean_absolute_difference_as_percent_of_the_mean_size": 14.1, "mean_absolute_difference_in_changes_between_members_as_percent_of_their_mean_size": 17.2}}}, {"quantity": "binding per atom, against lone adatoms, in eV", "methods_and_checks": ["Slab DFT in our DFT code, on the lowest flat and heaped clusters that a search with learned potentials and DFT found. Each semilocal method relaxed those, and any hybrid's or VASP's values are single points. A positive binding is a gain. One that breaks or much stretches a bond of the slab counts as reacted, and is used only where no other was found, or where most clusters react. A cluster is heaped if an atom sits on top of others, or stands over 1.2 Å above one and clearly further from the slab, so an upright one counts. Any other is called flat, and can be tilted, puckered or even three-dimensional. Either may be a saddle. This method missed our own marks against measurements. In r²SCAN+rVV10, dimers' binding on metals had a median error of 47% (0.09 eV; always guessing the measured median gives 34%), too strong in 6 of 14, with the right sign in 10 of 11 changes over 0.1 eV. Lone atoms' binding, nearly all on metals, had a median error of 26% (0.53 eV; always guessing the measured median gives 15%), too strong in 21 of 26, with the right sign in 48 of 62 changes over 0.1 eV. Whether the flat cluster of six is the lower gave the observed wetting in 50 of 59 pairs, and wrongly said 'wets' in 9 and 'does not wet' in 0, while guessing that metals alone are wetted gets 50. No nitride, silica or passivated face was among these. The search can miss a form's lowest cluster, and the slab, its mesh or a sheet's cell can be too small. A search of twice the effort from another seed, on 25 random pairs whose surface mostly stays intact, ended over 0.1 eV lower for 8 of 129 structures and as much higher for 1 (by at most 1.2 eV, or 11% of that one's binding against free atoms). It found 6 forms that the first hadn't, and missed 3. With a denser mesh (and a metal one layer thicker) or a wider sheet, the binding per atom of 12 clusters of four against free atoms moved by at most 0.09 eV (2%). Heaped less flat moved by at most 0.11 eV (10% of its mean size), but for one case whose new search missed the lowest heap, by 2.0 eV."], "members": [{"member": "Co", "note": "Its own record lists doubts.", "r²SCAN+rVV10": 0.47, "RPBE": 0.52}, {"member": "Cu", "note": "Its own record lists doubts.", "r²SCAN+rVV10": 0.54, "RPBE": 0.38, "PBEsol": 0.54}, {"member": "Ir", "note": "Its own record lists doubts.", "r²SCAN+rVV10": 1.57, "RPBE": 1.48, "PBEsol": 1.84}, {"member": "Mo", "note": "A reacted structure lies 0.8 eV lower in r²SCAN+rVV10. Its own record lists doubts.", "r²SCAN+rVV10": 0.32, "RPBE": 0.52, "PBEsol": 0.61}, {"member": "Rh", "note": "Its own record lists doubts.", "r²SCAN+rVV10": 0.76, "RPBE": 0.71, "PBEsol": 1.07}, {"member": "Ru", "note": "Its own record lists doubts.", "r²SCAN+rVV10": 1.11, "RPBE": 1.23, "PBEsol": 1.42}, {"member": "W", "note": "A reacted structure lies 5.9 eV lower in r²SCAN+rVV10. Its own record lists doubts.", "r²SCAN+rVV10": 0.29}], "agreement": {"margin": 0.04, "RPBE against r²SCAN+rVV10": {"on_each_member's_sign": {"agree": 6, "disagree": 0}, "on_each_pair's_order": {"agree": 12, "disagree": 2, "too_close_to_tell": 1}, "mean_difference": 0.0117, "mean_absolute_difference_as_percent_of_the_mean_size": 14.0, "mean_absolute_difference_in_changes_between_members_as_percent_of_their_mean_size": 30.2}, "PBEsol against r²SCAN+rVV10": {"on_each_member's_sign": {"agree": 5, "disagree": 0}, "on_each_pair's_order": {"agree": 9, "disagree": 1}, "mean_difference": 0.236, "mean_absolute_difference_as_percent_of_the_mean_size": 27.4, "mean_absolute_difference_in_changes_between_members_as_percent_of_their_mean_size": 21.5}}}, {"quantity": "energy per atom over the bulk metal, in eV", "methods_and_checks": ["Slab DFT in our DFT code, on the lowest flat and heaped clusters that a search with learned potentials and DFT found. Each semilocal method relaxed those, and any hybrid's or VASP's values are single points. A positive binding is a gain. One that breaks or much stretches a bond of the slab counts as reacted, and is used only where no other was found, or where most clusters react. A cluster is heaped if an atom sits on top of others, or stands over 1.2 Å above one and clearly further from the slab, so an upright one counts. Any other is called flat, and can be tilted, puckered or even three-dimensional. Either may be a saddle. This method missed our own marks against measurements. In r²SCAN+rVV10, dimers' binding on metals had a median error of 47% (0.09 eV; always guessing the measured median gives 34%), too strong in 6 of 14, with the right sign in 10 of 11 changes over 0.1 eV. Lone atoms' binding, nearly all on metals, had a median error of 26% (0.53 eV; always guessing the measured median gives 15%), too strong in 21 of 26, with the right sign in 48 of 62 changes over 0.1 eV. Whether the flat cluster of six is the lower gave the observed wetting in 50 of 59 pairs, and wrongly said 'wets' in 9 and 'does not wet' in 0, while guessing that metals alone are wetted gets 50. No nitride, silica or passivated face was among these. The search can miss a form's lowest cluster, and the slab, its mesh or a sheet's cell can be too small. A search of twice the effort from another seed, on 25 random pairs whose surface mostly stays intact, ended over 0.1 eV lower for 8 of 129 structures and as much higher for 1 (by at most 1.2 eV, or 11% of that one's binding against free atoms). It found 6 forms that the first hadn't, and missed 3. With a denser mesh (and a metal one layer thicker) or a wider sheet, the binding per atom of 12 clusters of four against free atoms moved by at most 0.09 eV (2%). Heaped less flat moved by at most 0.11 eV (10% of its mean size), but for one case whose new search missed the lowest heap, by 2.0 eV."], "members": [{"member": "Co", "note": "Its own record lists doubts.", "r²SCAN+rVV10": 0.4, "RPBE": 0.72}, {"member": "Cu", "note": "Its own record lists doubts.", "r²SCAN+rVV10": 0.25, "RPBE": 0.29, "PBEsol": 0.39}, {"member": "Ir", "note": "Its own record lists doubts.", "r²SCAN+rVV10": 1.61, "RPBE": 1.6, "PBEsol": 1.81}, {"member": "Mo", "note": "A reacted structure lies 0.8 eV lower in r²SCAN+rVV10. Its own record lists doubts.", "r²SCAN+rVV10": 0.59, "RPBE": 0.81, "PBEsol": 0.86}, {"member": "Rh", "note": "Its own record lists doubts.", "r²SCAN+rVV10": 1.07, "RPBE": 1.11, "PBEsol": 1.33}, {"member": "Ru", "note": "Its own record lists doubts.", "r²SCAN+rVV10": 1.26, "RPBE": 1.35, "PBEsol": 1.56}, {"member": "W", "note": "A reacted structure lies 5.9 eV lower in r²SCAN+rVV10. Its own record lists doubts.", "r²SCAN+rVV10": 1.19, "RPBE": 1.26, "PBEsol": 1.36}], "agreement": {"margin": 0.04, "RPBE against r²SCAN+rVV10": {"on_each_member's_sign": {"agree": 7, "disagree": 0}, "on_each_pair's_order": {"agree": 21, "disagree": 0}, "mean_difference": 0.11, "mean_absolute_difference_as_percent_of_the_mean_size": 12.4, "mean_absolute_difference_in_changes_between_members_as_percent_of_their_mean_size": 21.9}, "PBEsol against r²SCAN+rVV10": {"on_each_member's_sign": {"agree": 6, "disagree": 0}, "on_each_pair's_order": {"agree": 14, "disagree": 0, "too_close_to_tell": 1}, "mean_difference": 0.223, "mean_absolute_difference_as_percent_of_the_mean_size": 22.4, "mean_absolute_difference_in_changes_between_members_as_percent_of_their_mean_size": 13.0}}}]}